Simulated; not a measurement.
{"property": "local vibrational modes of a defect", "host": "α-quartz SiO₂", "formula": "SiO2", "defect": "Sn on a site of Si paired with an interstitial O", "symbol": "Sn_Si–O_i", "charge": "0", "space_group_of_the_host": "P3_221", "series": ["Local modes of an interstitial O paired with another defect, in α-quartz SiO₂", "Local modes of Sn_Si–O_i in α-quartz SiO₂, by charge", "Local modes of Sn_Si–O_i(0) across hosts"], "method": "Every value is calculated by DFT, and not measured, in the plane-wave PAW program VASP 6.6.1, and is in the meta-GGA r²SCAN unless it's under another method's name. The cell has 72 sites, on the lattice of r²SCAN in our DFT code, with one mean-value k-point, a cutoff of 500 eV and the PAW files O_GW_new, Si and Sn_d. Each run began with a rough one in PBEsol. The form and spin that it starts from were the lowest at this charge in HSE06, in a search of many sites, shapes and spins in our DFT code, on an earlier build, in which this charge is stable for some Fermi levels. That leaves out states whose carrier spreads into the host's bands. Such a search misses a lower form in about 4% of cases. r²SCAN relaxed that start, and moved the light atom (O#1) by ±0.02 Å along three axes. The other force constants began as the perfect supercell's in r²SCAN, with guessed springs for new bonds. Those that a local mode needs were then calculated, by further moves along it, until at least 95% of it lay along calculated moves. That analysis is by our own code. To compare methods, the screened hybrid HSE06 and the GGAs PBEsol and RPBE were each set to relax the defect in that cell, and to move it there along the highest of those modes, up to three (only the highest of a degenerate set), allowing for a small change in their shape. All keep that one lattice. Each method's own would change its values. There is no dispersion term, spin–orbit coupling, temperature or zero-point expansion of the lattice.", "lab_check": "For modes of heavier atoms, r²SCAN passed a check against 45 measured lines in semiconductors, with none in an oxide. It found no mode for one. Its harmonic values of the rest were 2.0% off on average and 9% at worst, and its changes between defects in one host were 8% off, with the right sign in 269 of the 270 that were over 3%. HSE06 was about 2% off, and PBEsol and RPBE 3 to 4% too low. Over both H and heavier atoms, 45 isotope shifts were 4.6% off. Most of the measured lines were read in abstracts, reviews and tables, and no mode in a gap of the host's bands was among them.", "known_error": "In 95 defects in oxides, nitrides and other crystals with wide gaps, a cell of about twice this size changed local modes by 0.5% on average and 2.6% at most, but for one that relaxed otherwise. A 2×2×2 k-mesh changed those of about 120 defects by 0.2% on average and 3% at most. Harder PAW files at 950 eV changed 115 defects' modes by 0.5% on average and 7% at most. Moving every atom changed three defects' by at most 0.2%. A mode near a band's edge can count as local in one cell and not in another, and one can be missed if it's weakly localised, above all in a gap, or if it lies mostly on a displaced neighbour. Under 1,000 cm⁻¹ HSE06's values, which come from its forces, are now and then rough. ", "definitions": "A local mode here lies outside the perfect crystal's phonon bands (over 1% above their top, or in a gap and 2.5% clear of them), and has at least 30% of its kinetic energy on the light atoms and their neighbours. The defect's other atoms may have modes of their own, which are given apart, and only where they were calculated and lie over 2% above the bands. The point group is that of the atoms within about 3 Å of the defect, to 0.05 Å. Modes that it makes degenerate are given as one, at their mean, since the cell's shape and its k-points can split them, and can lower the point group too. Wavenumbers are harmonic unless they're called anharmonic, and are for each element's commonest isotope. Whether a mode shows in infrared absorption or Raman scattering isn't calculated. A light atom's force constants and own wavenumbers are with every other atom held, along its three principal axes, and aren't lines of a spectrum. Its quartiles are those of the wavenumbers among which its kinetic energy along that axis is shared once all atoms move. Inside the host's bands these are rough, since they rest mostly on the perfect crystal's force constants, and are no sharp lines. A small v is a vacancy.", "structure_in_r²SCAN": {"shape": "One Sn lies on a 4-fold site of Si, with 5 O at 1.92 to 2.37 Å. One O lies 0.89 Å from a 2-fold site of O, with 1 O at 1.51 Å and 1 Sn at 1.97 Å. Those two atoms are 1.97 Å apart.", "point_group": "C1", "atoms_Å": {"O#1": "0.000 0.000 0.000", "O#2": "-0.150 0.709 1.329", "Sn#3": "-1.969 -0.077 0.024", "Si#4": "0.797 -0.301 2.242"}, "largest_force_left_eV/Å": 0.005}, "electrons_in_r²SCAN": {"net_spin_μB": 0, "least_gap_within_one_spin_at_the_k_point_eV": 4.58, "energies_of_other_net_spins_above_it_unrelaxed_eV": {"2 μB": 3.59}}, "top_of_the_host's_phonon_bands_in_r²SCAN": "1226 cm⁻¹, from the force constants of a perfect cell of 144 sites. Those lack the long-range field of the longest longitudinal optical waves, which may lie higher, or in a gap. Without that field a gap among the optical bands can also close, and a mode in it then isn't listed.", "local_modes": [{"r²SCAN_wavenumber_cm⁻¹": 925, "degeneracy": 1, "lies": "in the gap between the host's phonon bands, from 861 to 1062 cm⁻¹", "shares_of_its_kinetic_energy": {"O#2": 0.55, "O#1": 0.24, "Si#4": 0.15}, "moves_for_a_longest_of_1": {"O#1": "-0.01 -0.29 -0.59", "O#2": "0.35 -0.10 0.93", "Si#4": "-0.24 0.28 -0.17"}, "changes_of_bonds_with_those_moves": {"O#1–O#2": 1.39}, "direction_of_O#1's_move": "26° from the c axis", "isotopes_in_r²SCAN": [{"change": "¹⁸O in place of ¹⁶O at O#1", "wavenumber_cm⁻¹": 914, "shift_cm⁻¹": -11.1}, {"change": "¹⁸O in place of ¹⁶O at O#2", "wavenumber_cm⁻¹": 898, "shift_cm⁻¹": -27.2}], "by_method_cm⁻¹": {"r²SCAN": 925, "HSE06": 1006, "PBEsol": 918, "RPBE": 886}, "methods'_range_as_%_of_their_mean": 12.9}], "light_atoms_in_r²SCAN": [{"atom": "O#1", "neighbours_Å": {"O#2": 1.514, "Sn#3": 1.971}, "angle_between_them_°": 85, "principal_axes": [{"axis": "-0.45 -0.38 -0.81", "force_constant_eV/Å²": 24.2, "own_wavenumber_cm⁻¹": 642, "quartiles_cm⁻¹": [210, 650, 820]}, {"axis": "-0.89 0.18 0.41", "force_constant_eV/Å²": 21.4, "own_wavenumber_cm⁻¹": 603, "quartiles_cm⁻¹": [520, 650, 650]}, {"axis": "0.01 -0.91 0.42", "force_constant_eV/Å²": 1.3, "own_wavenumber_cm⁻¹": 149, "quartiles_cm⁻¹": [100, 130, 150]}]}], "bonds_by_method_Å": {"O#1–O#2": {"r²SCAN": 1.514, "HSE06": 1.47, "PBEsol": 1.502, "RPBE": 1.528}}, "host_crystal": {"primitive_cell_Å": ["4.9192 0.0000 0.0000", "-2.4596 4.2602 0.0000", "0.0000 0.0000 5.4160"], "supercell_matrices": {"72 sites": [[-1, -2, -1], [1, 2, -1], [2, 0, -1]]}}, "run_times": ["r²SCAN relaxation, force constants and local modes, in VASP, in the small cell (73 atoms): 2,691 s on 16 vCPUs (AMD EPYC).", "HSE06 relaxation and displacements, in VASP, in the small cell (73 atoms): 2,949 s on 16 vCPUs (AMD EPYC).", "PBEsol relaxation and displacements, in VASP, in the small cell (73 atoms): 621 s on 16 vCPUs (AMD EPYC).", "RPBE relaxation and displacements, in VASP, in the small cell (73 atoms): 545 s on 16 vCPUs (AMD EPYC).", "r²SCAN single point at another spin, in VASP, in the small cell (73 atoms): 140 s on 16 vCPUs (AMD EPYC)."]}